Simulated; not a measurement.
{"formula": "MnTi3Te6", "space_group": "R-3", "property": "magnetic ground state among collinear orders", "method": {"name": "r²SCAN", "program": "dft", "known_error": "On metals of V to Ni other than oxides and halides in our tests, it told rightly whether a magnet has a net moment or is an antiferromagnet in 82 of 96, made strong magnets' net moments 14% too large on average, and gave moments to 13 of 22 that have no magnetic order. Its competing phases and elements may have used any of our builds. Put on one zero, their energies agreed within 0.13 meV per atom in nine of ten, but about one magnetic run in fifty ended in another state."}, "notes": ["The moments are spins alone, and a site's is that within a sphere whose radius is about 0.4 of its atom's shortest bond.", "A label such as Ti1 counts that element's sites, in the structure's order.", "The values with spin–orbit coupling rest on a further run, with no atom moved and the spins started along c. All the others leave it out.", "Moments that are too large can reverse the polarisation's sign, as they do in iron.", "In our tests r²SCAN made most magnetic metals' net moments too large, a few by over half. A weak moment can be several times too large, and even a large one may not be real."], "caution": "Some of these results are doubtful; see the notes after them.", "values": {"magnetic_order": "ferrimagnetic", "kind_of_order_is_decided_in_this_method": true, "net_moment_μB_per_formula_unit": 2.93, "magnetisation_T": 0.13, "site_moments_μB": {"Mn": 4.25, "Ti1": -0.51, "Ti2": -0.54, "Te": 0.06}, "spin_polarisation_at_fermi_level_percent": -84, "with_spin_orbit": {"sizes_of_spin_moments_μB": {"Mn": 4.25, "Ti": 0.54}, "net_spin_moment_μB_per_formula_unit": 2.86}, "without_it_on_the_same_k_points": {"sizes_of_spin_moments_μB": {"Mn": 4.25, "Ti": 0.54}, "net_spin_moment_μB_per_formula_unit": 2.85}, "list_of_orders": [{"order": "parallel spins on Mn with Ti1 and Ti2 opposed", "energy_meV_per_magnetic_atom": 0}, {"order": "spins opposed in 1/3 of the Mn–Mn pairs at 6.76 Å and 1/6 at 7.71 Å (0.5 μB on only 5/6 of the Ti)", "energy_meV_per_magnetic_atom": 7.3}, {"order": "spins opposed in 2/3 of the Mn–Mn pairs at 6.76 Å and 1/3 at 7.71 Å (0.5 μB on only 2/3 of the Ti)", "energy_meV_per_magnetic_atom": 13.7}, {"order": "spins opposed in 2/3 of the Mn–Mn pairs at 6.76 Å and 2/3 at 7.71 Å (0.4 μB on Ti)", "energy_meV_per_magnetic_atom": 17.5}]}, "structure": {"cell": {"a": 6.757, "c": 19.959}, "sites": [["Mn", "3a", 0, 0, 0], ["Ti", "3b", 0, 0, 0.5], ["Ti", "6c", 0, 0, 0.1646], ["Te", "18f", 0.0011, 0.3406, 0.9166]], "relaxed_in": "r²SCAN", "starting_structure": "a guess, made by putting other elements into a known structure and scaling its cell"}, "ground_state": {"method": "r²SCAN", "program": "dft", "energy_above_hull_meV_per_atom": 12}, "notes_on_the_results": {"notes": ["By their coarse meshes of k-points, the list's energies can be several meV off.", "The polarisation is averaged over about 0.1 eV, and is negative since it favours the minority spin.", "Spins are opposed in all of the Mn–Ti2 pairs at 3.29 Å and in none of the Ti1–Ti2 pairs at 3.90 Å.", "This is the lowest state found from eight collinear starts. The list's distances and energies, per Mn or Ti atom, are from rougher runs with fewer k-points, on the structure relaxed from parallel spins. With the two compared states relaxed and with the full k-points, the best other state of short period whose large spins aren't parallel (spins opposed in 2/3 of the pairs at 6.76 Å and 1/3 at 7.71 Å) lies 11.3 meV per Mn or Ti atom higher. An order that turns over less often, as with two layers up and two down, or unevenly, as with one spin in four, lies closer to parallel spins, at +4.7 meV per Mn or Ti atom with the full k-points, but isn't counted as the best other state. The list leaves out further states, from +24 up."]}}